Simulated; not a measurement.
{"series": "Adsorption of Hacac on fluorinated crystalline oxides", "what_changes": "the oxide", "about": "These values are gathered from the members' own records, and the series may have further members that aren't given here. A pair of members is compared in the methods that have both. The methods disagree on it if two put it in opposite orders, each by more than any stated margin, and it's otherwise too close to tell if one is within that margin. Signs are counted likewise. A percentage is null where the mean size is within the margin. Agreement between methods doesn't show that they're right.", "quantities": [{"quantity": "adsorption energy, in eV", "methods_and_checks": ["Plane-wave PAW DFT, with one adsorbate in a periodic slab's cell. A learned potential proposed the poses, r²SCAN+rVV10 relaxed the best, and the other functionals took its lowest structure, which they relaxed again on metals and left as it was elsewhere, so another form may be lower in them. Each value is for the lowest structure found in which the adsorbate stays whole, counted from the clean slab and the free adsorbate, and is negative for binding. A member that reacted in every start, or in effect in its lowest structure, is missing. Reactions weren't searched for and no barrier was calculated, so a member with no remark on a lower product may be only metastable too. Members can also differ in their cell, as each one's coverage shows, and unlike surfaces in their slab's thickness and in how fully they're ended."], "members": [{"member": "fluorinated MgO(111), with 13.1 bridging F per nm²", "note": "1.1 per nm²; no bond to the surface; its class is unchecked against measurements", "r²SCAN+rVV10": -0.49, "rev-vdW-DF2": -0.39, "RPBE-D3": -0.51, "HSE06-D3": -0.62, "ωB97M-V": -0.52}, {"member": "fluorinated α-Al₂O₃(0001), with 15.3 bridging F per nm²", "note": "0.7 per nm²; no bond to the surface; its class is unchecked against measurements", "r²SCAN+rVV10": -0.48, "rev-vdW-DF2": -0.39, "RPBE-D3": -0.43, "HSE06-D3": -0.52, "ωB97M-V": -0.51}, {"member": "α-cristobalite SiO₂(101) with 4.9 F per nm²", "note": "0.6 per nm²; no bond to the surface; its class is unchecked against measurements", "r²SCAN+rVV10": -0.57, "rev-vdW-DF2": -0.47, "RPBE-D3": -0.47, "HSE06-D3": -0.54, "ωB97M-V": -0.59}, {"member": "fluorinated anatase TiO₂(101), with 5.2 terminal F and 5.2 bridging F per nm²", "note": "0.9 per nm²; O bonded to the surface's Ti at 2.05 Å, hydrogen-bonded, with 1 Ti–O bond of the slab opened; its class is unchecked against measurements", "r²SCAN+rVV10": -0.79, "rev-vdW-DF2": -0.57, "RPBE-D3": -0.45, "HSE06-D3": -0.58, "ωB97M-V": -0.76}, {"member": "fluorinated wurtzite ZnO(10-10), with 11.9 F per nm²", "note": "0.7 per nm²; O bonded to the surface's Zn at 2.00 Å, with 1 Zn–O bond of the slab opened; counted from a metastable form of the clean slab; the search also met a lower product of a reaction, at -1.50 eV in r²SCAN+rVV10; its class is unchecked against measurements", "r²SCAN+rVV10": -1.31, "rev-vdW-DF2": -1.08, "RPBE-D3": -0.98, "HSE06-D3": -1.2, "ωB97M-V": -1.31}, {"member": "fluorinated β-Ga₂O₃(010), with 2.9 terminal F and 8.7 bridging F per nm²", "note": "0.7 per nm²; O bonded to the surface's Ga at 1.93 Å, hydrogen-bonded; counted from a metastable form of the clean slab; its class is unchecked against measurements", "r²SCAN+rVV10": -2.06, "rev-vdW-DF2": -1.7, "RPBE-D3": -1.45, "HSE06-D3": -1.89, "ωB97M-V": -2.06}, {"member": "fluorinated rutile GeO₂(110), with 5.6 terminal F and 5.6 bridging F per nm²", "note": "0.9 per nm²; no bond to the surface; its class is unchecked against measurements; its own record has a doubt", "r²SCAN+rVV10": -0.61, "rev-vdW-DF2": -0.59, "RPBE-D3": -0.55, "HSE06-D3": -0.54}, {"member": "fluorinated bixbyite Y₂O₃(111), with 3.1 bridging F per nm²", "note": "0.5 per nm²; O bonded to the surface's Y at 2.36 Å; the search also met a lower product of a reaction, at -2.65 eV in r²SCAN+rVV10; its class is unchecked against measurements", "r²SCAN+rVV10": -1.63, "rev-vdW-DF2": -1.27, "RPBE-D3": -0.84, "HSE06-D3": -1.71, "ωB97M-V": -1.78}, {"member": "fluorinated monoclinic ZrO₂(-111), with 18.0 F per nm²", "note": "0.8 per nm²; O bonded to the surface's Zr at 2.14 Å, hydrogen-bonded, with 2 Zr–F bonds of the slab opened; counted from a metastable form of the clean slab; its class is unchecked against measurements", "r²SCAN+rVV10": -1.37, "rev-vdW-DF2": -1.15, "RPBE-D3": -0.91, "HSE06-D3": -1.46, "ωB97M-V": -1.48}, {"member": "fluorinated bixbyite In₂O₃(111), with 3.4 bridging F per nm²", "note": "0.6 per nm²; O bonded to the surface's In at 2.31 Å, hydrogen-bonded, with 1 In–F bond of the slab opened; the search also met a lower product of a reaction, at -1.91 eV in r²SCAN+rVV10; its class is unchecked against measurements", "r²SCAN+rVV10": -1.76, "rev-vdW-DF2": -1.41, "RPBE-D3": -1.23, "HSE06-D3": -1.73, "ωB97M-V": -1.77}, {"member": "fluorinated rutile SnO₂(110), with 4.7 terminal F and 4.7 bridging F per nm²", "note": "0.8 per nm²; O bonded to the surface's Sn at 2.23 Å; its class is unchecked against measurements", "r²SCAN+rVV10": -1.02, "rev-vdW-DF2": -0.76, "RPBE-D3": -0.55, "HSE06-D3": -0.86, "ωB97M-V": -1.02}, {"member": "fluorinated hexagonal La₂O₃(0001), with 15.0 F per nm²", "note": "0.8 per nm²; O bonded to the surface's La at 2.57 Å; counted from a metastable form of the clean slab; its class is unchecked against measurements", "r²SCAN+rVV10": -1.25, "rev-vdW-DF2": -1.02, "RPBE-D3": -0.91, "HSE06-D3": -1.24, "ωB97M-V": -1.32}, {"member": "fluorinated monoclinic HfO₂(-111), with 18.3 F per nm²", "note": "0.8 per nm²; O bonded to the surface's Hf at 1.98 Å, hydrogen-bonded, with 3 Hf–O and 2 Hf–F bonds of the slab opened; counted from a metastable form of the clean slab; its class is unchecked against measurements", "r²SCAN+rVV10": -1.54, "rev-vdW-DF2": -1.42, "RPBE-D3": -1.48, "HSE06-D3": -1.57, "ωB97M-V": -1.68}], "agreement": {"margin": 0.05, "all methods": {"on_each_member's_sign": {"agree": 13, "disagree": 0}, "on_each_pair's_order": {"agree": 56, "disagree": 10, "too_close_to_tell": 12}}, "rev-vdW-DF2 against r²SCAN+rVV10": {"on_each_member's_sign": {"agree": 13, "disagree": 0}, "on_each_pair's_order": {"agree": 73, "disagree": 1, "too_close_to_tell": 4}, "mean_difference": 0.205, "mean_absolute_difference_as_percent_of_the_mean_size": 17.9, "mean_absolute_difference_in_changes_between_members_as_percent_of_their_mean_size": 21.0}, "RPBE-D3 against r²SCAN+rVV10": {"on_each_member's_sign": {"agree": 13, "disagree": 0}, "on_each_pair's_order": {"agree": 59, "disagree": 8, "too_close_to_tell": 11}, "mean_difference": 0.317, "mean_absolute_difference_as_percent_of_the_mean_size": 28.0, "mean_absolute_difference_in_changes_between_members_as_percent_of_their_mean_size": 47.3}, "HSE06-D3 against r²SCAN+rVV10": {"on_each_member's_sign": {"agree": 13, "disagree": 0}, "on_each_pair's_order": {"agree": 67, "disagree": 2, "too_close_to_tell": 9}, "mean_difference": 0.0323, "mean_absolute_difference_as_percent_of_the_mean_size": 7.8, "mean_absolute_difference_in_changes_between_members_as_percent_of_their_mean_size": 20.4}, "ωB97M-V against r²SCAN+rVV10": {"on_each_member's_sign": {"agree": 12, "disagree": 0}, "on_each_pair's_order": {"agree": 63, "disagree": 0, "too_close_to_tell": 3}, "mean_difference": -0.0442, "mean_absolute_difference_as_percent_of_the_mean_size": 4.1, "mean_absolute_difference_in_changes_between_members_as_percent_of_their_mean_size": 10.8}}}]}